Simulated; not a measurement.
{"property": "cleavage with guests", "host": "Ru", "host_structure": "hcp", "plane": "(0 0 0 1)", "guest": "F between sites", "coverage": "3.95 per nm², which is 1 in 4 of the plane's own cells", "series": ["The cleavage of hcp Ru on (0 0 0 1), with guests between sites, 1 in 4 cells", "The cleavage of hcp Ru on (0 0 0 1), with F between sites"], "definition": "The guests lie in an ordered sheet at the cut. The work of separation is the energy to part the crystal at a cut, per unit area, and so is the sum of the two new faces' energies. The rigid one moves the two sides apart with no atom relaxed, and the traction is its slope with the opening. The relaxed work's change for each guest is the guest's energy on the new face less that in the crystal, which is the segregation energy in Rice and Wang's theory of embrittlement. A negative one weakens the crystal. The number of guests is fixed, as in a fast fracture, and every cell is neutral. The relaxed work takes them from their lowest form in the crystal to their lowest on a face, and the rigid one parts the crystal as it has relaxed around them. The rigid values are those of one cut. The cut one layer further along, or one that leaves the guests on the other half, can be weaker. Other defects of the same atoms in the crystal, such as a guest on a host atom's site, with that atom pushed out, weren't searched, and may be lower. The z axis is the plane's normal, so a slab's upper face is (0 0 0 1).", "method": "r²SCAN in VASP 6.6.1 (a patched build), on 32 sites that are 17.0 Å thick, in a cell of 5.41 × 5.41 Å at 60°, with about 12.5 Å of vacuum once they're apart. The learned potential PET-MAD ranked the plane's cuts, of which r²SCAN's lowest was taken, and searched the clean faces for a reconstruction in this cell. It then relaxed the guest from a grid over the faces and from just under them, and from the crystal's empty spheres near the cut, in 138 relaxations. r²SCAN relaxed the lowest forms, and every value and structure here is DFT's. In the crystal the plane's lattice and the cell's lean were held, and its height relaxed on the coarser mesh, so the traction at no opening isn't quite zero. The guest was given no moment of its own in its relaxations. In the guest's relaxations, the host's own atoms were given moments only on a face whose clean form has some. Proposed forms in which a layer peels off, or a whole dense plane of a clean face slides onto other sites, were left out, since in a metastable crystal they begin another phase. The slab's middle, with 8 of its atoms, was held as in the crystal. The rest was relaxed on 25 k-points, and the energy is on 75 k-points, with Methfessel–Paxton smearing of 0.16 eV and, where its faces differ, a dipole correction. A relaxation had that only if the slab has a gap and its two vacuum levels differ by over 1 eV. The closed cell has the same points in the plane, and its cut was opened by lengthening its third vector, with fewer points along that as it opens, which can move the curve's tail by up to 3% of the work. All values are from plane waves to 600 eV and the PAW datasets Ru_sv_GW and F_GW_new. Stresses were corrected for the basis's Pulay stress. Moments, parallel on each face, were tried on any d elements among the atoms that lose bonds. A magnetic state is given if it's over 4 meV lower, so where moments are just setting in, a traction can be too high by a few per cent of the peak. PBEsol, RPBE and r²SCAN+rVV10 repeated the key energies, and the traction at r²SCAN's peak, as single points on its structures, strained to their own lattices, but for r²SCAN+rVV10, which is on r²SCAN's. The other functionals had the starting moments of r²SCAN's magnetic states, and tried no others. Bader's charges are from critic2. Neighbours are listed out to 3.22 Å, or to 1.22 times the nearest one's distance if that is more, and gaps are those on the k-mesh. There is no spin–orbit coupling, zero-point motion or temperature.", "known_errors": "Values of this sort haven't been checked against measurements. In a few tests, a finer k-mesh, a thicker slab or single points in a second code, our DFT code, moved a guest's change in the relaxed work by about 0.01 eV, or under 1% of its cell's work. A harder search of 9 random cases moved none by over 0.01 eV. Those forms are included, but a face, or a guest on a site, may have a lower one too. The changes in the rigid work and the traction depend far more on the guest's form, and on how it lies to the cut: with N in AlN, two equally low forms give the first as 0.0 and −1.0 eV. ", "change_in_the_relaxed_work_eV_per_guest": {"r2SCAN": -5.88, "PBEsol": -6.22, "RPBE": -5.96, "r2SCAN+rVV10": -5.93}, "agreement_on_that_change": "The methods agree on the sign. They span 0.34 eV, or 6% of their mean size.", "change_in_the_relaxed_work_percent": {"r2SCAN": -64.8, "PBEsol": -64.8, "RPBE": -75.7, "r2SCAN+rVV10": -57.5}, "change_in_the_rigid_work_eV_per_guest": {"r2SCAN": -3.81, "PBEsol": -4.07, "RPBE": -4.11, "r2SCAN+rVV10": -3.85}, "change_in_the_peak_traction_percent": {"r2SCAN": -33.4, "PBEsol": -36.0, "RPBE": -43.3, "r2SCAN+rVV10": -31.3}, "agreement_on_the_traction's_change": "The methods agree on the sign. They span 12 percentage points, or 33% of their mean size.", "relaxed_work_of_separation_J_per_m2": {"with_guests": {"r2SCAN": 2.02, "PBEsol": 2.15, "RPBE": 1.184, "r2SCAN+rVV10": 2.78}, "clean": {"r2SCAN": 5.74, "PBEsol": 6.12, "RPBE": 4.87, "r2SCAN+rVV10": 6.53}}, "peak_traction_GPa": {"with_guests": {"r2SCAN": 26.4, "PBEsol": 26.9, "RPBE": 19.8, "r2SCAN+rVV10": 28.9}, "clean": {"r2SCAN": 39.6, "PBEsol": 42.1, "RPBE": 34.9, "r2SCAN+rVV10": 42.0}}, "cut": {"bonds_broken_in_the_cell": "12 Ru–Ru of 2.64 Å", "outermost_atoms": "4 Ru on both faces", "gap_between_its_atomic_planes_ang": 2.13}, "perfect_crystal_r2SCAN": {"space_group": "P6_3/mmc (194)", "conventional_cell_to_which_the_indices_refer": {"a_ang": 2.704, "c_ang": 4.26, "gamma": 120.0}, "atoms": [{"element": "Ru", "neighbours_ang": "6 Ru at 2.641, 6 Ru at 2.704", "bader_charge_e": 0.0}]}, "guest_in_the_crystal_r2SCAN": {"distance_from_the_cut's_middle_ang": 0.29, "neighbours_ang": "1 Ru at 1.968, 3 Ru at 1.980, 1 Ru at 2.995, 6 Ru at 3.107, 3 Ru at 3.203", "bader_charge_e": -0.7, "expansion_along_the_normal_on_the_coarser_mesh_ang": 0.38, "that_on_the_finer_mesh_estimated_from_its_remaining_stress_ang": 0.43, "starts_on_the_coarser_mesh": [{"start": "one of the search's", "energy_eV": 0.42, "distance_from_the_cut's_middle_ang": 0.0, "neighbours_ang": "6 Ru at 2.166"}, {"start": "one of the search's", "ended": "as the one given"}, {"start": "a shake of the best", "energy_eV": 0.0}], "structure": {"cell_ang": [[5.408, 0.0, 0.0], [2.704, 4.684, 0.0], [0.0, 0.0, 17.426]], "atoms_ang": ["Ru -1.339 -0.778 1.090", "Ru -1.339 0.761 3.436", "Ru -1.339 -0.778 5.523", "Ru -1.339 0.786 7.660", "Ru -1.339 -0.778 9.753", "Ru -1.339 0.765 11.904", "Ru -1.339 -0.778 14.092", "Ru -1.339 0.811 16.273", "Ru -0.142 1.653 1.320", "Ru 0.032 3.136 3.436", "Ru 0.018 1.561 5.525", "Ru 0.011 3.124 7.660", "Ru 0.014 1.563 9.791", "Ru 0.029 3.134 11.904", "Ru -0.048 1.599 14.004", "Ru -0.011 3.111 16.273", "Ru 1.365 -0.957 1.320", "Ru 1.365 0.783 3.371", "Ru 1.365 -0.773 5.525", "Ru 1.365 0.783 7.637", "Ru 1.365 -0.777 9.791", "Ru 1.365 0.783 11.903", "Ru 1.365 -0.848 14.004", "Ru 1.365 0.783 15.834", "Ru 2.872 1.653 1.320", "Ru 2.698 3.136 3.436", "Ru 2.712 1.561 5.525", "Ru 2.719 3.124 7.660", "Ru 2.716 1.563 9.791", "Ru 2.701 3.134 11.904", "Ru 2.778 1.599 14.004", "Ru 2.741 3.111 16.273", "F 1.365 0.783 17.803"]}}, "guest_on_a_face_r2SCAN": {"face": "upper", "height_over_the_host's_outermost_atom_ang": 1.67, "neighbours_ang": "3 Ru at 2.258", "bader_charge_e": -0.67, "work_function_eV": {"upper_face": 5.62, "lower_face": 5.02}, "starts_on_the_coarser_mesh": [{"start": "one of the search's", "ended": "as the one given"}, {"start": "one of the search's", "energy_eV": 0.21, "face": "upper", "height_over_the_host's_outermost_atom_ang": 1.94, "neighbours_ang": "1 Ru at 1.940"}, {"start": "a shake of the best", "energy_eV": 0.0}], "structure": {"cell_ang": [[5.408, 0.0, 0.0], [2.704, 4.684, 0.0], [0.0, 0.0, 27.4]], "atoms_ang": ["Ru -1.351 -0.781 6.337", "Ru -1.351 0.781 8.384", "Ru -1.351 -0.781 10.514", "Ru -1.351 0.781 12.641", "Ru -1.351 -0.781 14.771", "Ru -1.351 0.781 16.896", "Ru -1.351 -0.775 19.021", "Ru -1.351 0.781 21.050", "Ru 0.002 1.562 6.337", "Ru 0.002 3.122 8.380", "Ru 0.001 1.561 10.514", "Ru 0.001 3.123 12.641", "Ru 0.001 1.561 14.771", "Ru -0.002 3.125 16.886", "Ru -0.004 1.558 19.021", "Ru 0.038 3.101 21.073", "Ru 1.353 -0.781 6.338", "Ru 1.353 0.782 8.380", "Ru 1.353 -0.781 10.519", "Ru 1.353 0.781 12.641", "Ru 1.353 -0.781 14.771", "Ru 1.353 0.777 16.886", "Ru 1.353 -0.781 19.085", "Ru 1.353 0.823 21.073", "Ru 2.705 1.562 6.337", "Ru 2.705 3.122 8.380", "Ru 2.705 1.561 10.514", "Ru 2.705 3.123 12.641", "Ru 2.705 1.561 14.771", "Ru 2.709 3.125 16.886", "Ru 2.710 1.558 19.021", "Ru 2.668 3.101 21.073", "F 1.353 2.342 22.745"]}}, "clean_slab_r2SCAN": {"work_function_eV": 4.99, "largest_move_from_the_crystal's_sites_ang": 0.09}, "rigid_opening_with_guests_r2SCAN": {"columns": ["opening_ang", "energy_J_per_m2", "traction_GPa"], "rows": ["0 | 0.0 | 0.3", "0.25 | 0.338 | 23.3", "0.45 | 0.855 | 26.4", "0.65 | 1.351 | 23.5", "0.9 | 1.886 | 19.6", "1.4 | 2.661 | 11.7", "2.2 | 3.237 | 4.08", "apart | 3.503 | –"]}, "rigid_opening_clean_r2SCAN": {"columns": ["opening_ang", "energy_J_per_m2", "traction_GPa"], "rows": ["0 | 0.0 | 0.15", "0.25 | 0.514 | 33.9", "0.45 | 1.261 | 39.5", "0.5 | 1.456 | 39.6", "0.65 | 2.04 | 38.6", "0.9 | 2.95 | 34.0", "1.4 | 4.334 | 21.6", "2.2 | 5.421 | 7.57", "apart | 5.916 | –"]}, "run_times": ["r²SCAN relaxation of the crystal, in VASP (2 atoms): 491 s on 16 vCPUs (AMD EPYC).", "a search of cuts and their faces on the learned potential PET-MAD (8 atoms): 147 s on 16 vCPUs (AMD EPYC).", "r²SCAN relaxation of a slab, in VASP (8 atoms): 353 s on 16 vCPUs (AMD EPYC).", "r²SCAN trial of moments, in VASP (8 atoms): 485 s on 16 vCPUs (AMD EPYC).", "r²SCAN relaxation of a slab, from a shake, in VASP (8 atoms): 817 s on 16 vCPUs (AMD EPYC).", "a search of faces in a wider cell on the learned potential PET-MAD (32 atoms): 318 s on 16 vCPUs (AMD EPYC).", "r²SCAN relaxation of a slab, in VASP, 3 runs (32 to 33 atoms): 569 to 2,832 s each on 32 vCPUs (AMD EPYC).", "r²SCAN trial of moments, in VASP (32 atoms): 3,075 s on 32 vCPUs (AMD EPYC).", "r²SCAN relaxation of a slab, from a shake, in VASP, 2 runs (32 to 33 atoms): 7,187 to 8,971 s each on 32 vCPUs (AMD EPYC).", "a search of a guest's sites on the learned potential PET-MAD (32 atoms): 71 s on 16 vCPUs (AMD EPYC).", "r²SCAN single point of the closed cell, in VASP, 3 runs (32 to 33 atoms): 388 to 1,394 s each on 32 vCPUs (AMD EPYC, Intel Xeon).", "r²SCAN single point of a slab, in VASP, 4 runs (32 to 33 atoms): 1,122 to 4,454 s each on 32 vCPUs (AMD EPYC, Intel Xeon).", "r²SCAN single point of a partly opened cut, in VASP, 13 runs (32 to 33 atoms): 675 to 2,795 s each on 32 vCPUs (AMD EPYC, Intel Xeon).", "PBEsol relaxation of the crystal, in VASP (2 atoms): 73 s on 16 vCPUs (AMD EPYC).", "PBEsol single point of the closed cell, in VASP, 2 runs (32 to 33 atoms): 603 to 759 s each on 32 vCPUs (AMD EPYC).", "PBEsol single point of a slab, in VASP, 4 runs (32 to 33 atoms): 513 to 849 s each on 32 vCPUs (AMD EPYC, Intel Xeon).", "PBEsol single point of a partly opened cut, in VASP, 2 runs (32 to 33 atoms): 635 to 943 s each on 32 vCPUs (AMD EPYC).", "RPBE relaxation of the crystal, in VASP (2 atoms): 80 s on 16 vCPUs (AMD EPYC).", "RPBE single point of the closed cell, in VASP, 2 runs (32 to 33 atoms): 591 to 891 s each on 32 vCPUs (AMD EPYC).", "RPBE single point of a slab, in VASP, 4 runs (32 to 33 atoms): 513 to 749 s each on 32 vCPUs (AMD EPYC).", "RPBE single point of a partly opened cut, in VASP, 2 runs (32 to 33 atoms): 788 to 910 s each on 32 vCPUs (AMD EPYC).", "r²SCAN+rVV10 single point of the closed cell, in VASP, 2 runs (32 to 33 atoms): 766 to 1,156 s each on 32 vCPUs (AMD EPYC).", "r²SCAN+rVV10 single point of a slab, in VASP, 4 runs (32 to 33 atoms): 769 to 2,113 s each on 32 vCPUs (AMD EPYC).", "r²SCAN+rVV10 single point of a partly opened cut, in VASP, 2 runs (32 to 33 atoms): 1,291 to 1,712 s each on 32 vCPUs (AMD EPYC, Intel Xeon).", "a search of a guest's sites under the faces on the learned potential PET-MAD (32 atoms): 47 s on 16 vCPUs (Intel Xeon).", "a search of a guest's sites in the crystal on the learned potential PET-MAD (32 atoms): 103 s on 16 vCPUs (Intel Xeon).", "r²SCAN relaxation of the crystal with its guest, in VASP, 2 runs (33 atoms): 1,837 to 3,458 s each on 32 vCPUs (AMD EPYC).", "r²SCAN relaxation of the crystal with its guest, from a shake, in VASP (33 atoms): 4,517 s on 32 vCPUs (AMD EPYC)."]}